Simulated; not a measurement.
{"series": "Sb clusters on Ru(0001), with a quarter layer of O in hcp hollows (2×2)", "what_changes": "the number of atoms", "about": "These values are gathered from the members' own records, and the series may have further members that aren't given here. A pair of members is compared in the methods that have both. The methods disagree on it if two put it in opposite orders, each by more than any stated margin, and it's otherwise too close to tell if one is within that margin. Signs are counted likewise. A percentage is null where the mean size is within the margin. Agreement between methods doesn't show that they're right.", "quantities": [{"quantity": "heaped less flat, for the whole cluster (positive if flat is lower), in eV", "methods_and_checks": ["Slab DFT in our DFT code, on the lowest flat and heaped clusters that a search with learned potentials and DFT found. Each semilocal method relaxed those, and any hybrid's or VASP's values are single points. A positive binding is a gain. One that breaks or much stretches a bond of the slab counts as reacted, and is used only where no other was found, or where most clusters react. A cluster is heaped if an atom sits on top of others, or stands over 1.2 Å above one and clearly further from the slab, so an upright one counts. Any other is called flat, and can be tilted, puckered or even three-dimensional. Either may be a saddle. This method missed our own marks against measurements. In r²SCAN+rVV10, dimers' binding on metals had a median error of 47% (0.09 eV; always guessing the measured median gives 34%), too strong in 6 of 14, with the right sign in 10 of 11 changes over 0.1 eV. Lone atoms' binding, nearly all on metals, had a median error of 26% (0.53 eV; always guessing the measured median gives 15%), too strong in 21 of 26, with the right sign in 48 of 62 changes over 0.1 eV. Whether the flat cluster of six is the lower gave the observed wetting in 50 of 59 pairs, and wrongly said 'wets' in 9 and 'does not wet' in 0, while guessing that metals alone are wetted gets 50. No nitride, silica or passivated face was among these. The search can miss a form's lowest cluster, and the slab, its mesh or a sheet's cell can be too small. A search of twice the effort from another seed, on 25 random pairs whose surface mostly stays intact, ended over 0.1 eV lower for 8 of 129 structures and as much higher for 1 (by at most 1.2 eV, or 11% of that one's binding against free atoms). It found 6 forms that the first hadn't, and missed 3. With a denser mesh (and a metal one layer thicker) or a wider sheet, the binding per atom of 12 clusters of four against free atoms moved by at most 0.09 eV (2%). Heaped less flat moved by at most 0.11 eV (10% of its mean size), but for one case whose new search missed the lowest heap, by 2.0 eV."], "members": [{"member": "2 atoms", "note": "Its own record lists doubts.", "r²SCAN+rVV10": 3.01, "RPBE": 2.43, "PBEsol": 3.15}, {"member": "3 atoms", "note": "Its own record lists doubts.", "r²SCAN+rVV10": 2.61, "RPBE": 2.11, "PBEsol": 2.59}, {"member": "4 atoms", "note": "Its own record lists doubts.", "r²SCAN+rVV10": 1.85, "RPBE": 1.52, "PBEsol": 1.76}, {"member": "5 atoms", "note": "Its own record lists doubts.", "r²SCAN+rVV10": 1.98, "RPBE": 1.38, "PBEsol": 2.11}], "agreement": {"margin": 0.05, "all methods": {"on_each_member's_sign": {"agree": 4, "disagree": 0}, "on_each_pair's_order": {"agree": 5, "disagree": 1}}, "RPBE against r²SCAN+rVV10": {"on_each_member's_sign": {"agree": 4, "disagree": 0}, "on_each_pair's_order": {"agree": 5, "disagree": 1}, "mean_difference": -0.502, "mean_absolute_difference_as_percent_of_the_mean_size": 21.3, "mean_absolute_difference_in_changes_between_members_as_percent_of_their_mean_size": 21.7}, "PBEsol against r²SCAN+rVV10": {"on_each_member's_sign": {"agree": 4, "disagree": 0}, "on_each_pair's_order": {"agree": 6, "disagree": 0}, "mean_difference": 0.04, "mean_absolute_difference_as_percent_of_the_mean_size": 4.0, "mean_absolute_difference_in_changes_between_members_as_percent_of_their_mean_size": 20.4}}}, {"quantity": "binding of the last atom, against a lone adatom, in eV", "methods_and_checks": ["Slab DFT in our DFT code, on the lowest flat and heaped clusters that a search with learned potentials and DFT found. Each semilocal method relaxed those, and any hybrid's or VASP's values are single points. A positive binding is a gain. One that breaks or much stretches a bond of the slab counts as reacted, and is used only where no other was found, or where most clusters react. A cluster is heaped if an atom sits on top of others, or stands over 1.2 Å above one and clearly further from the slab, so an upright one counts. Any other is called flat, and can be tilted, puckered or even three-dimensional. Either may be a saddle. This method missed our own marks against measurements. In r²SCAN+rVV10, dimers' binding on metals had a median error of 47% (0.09 eV; always guessing the measured median gives 34%), too strong in 6 of 14, with the right sign in 10 of 11 changes over 0.1 eV. Lone atoms' binding, nearly all on metals, had a median error of 26% (0.53 eV; always guessing the measured median gives 15%), too strong in 21 of 26, with the right sign in 48 of 62 changes over 0.1 eV. Whether the flat cluster of six is the lower gave the observed wetting in 50 of 59 pairs, and wrongly said 'wets' in 9 and 'does not wet' in 0, while guessing that metals alone are wetted gets 50. No nitride, silica or passivated face was among these. The search can miss a form's lowest cluster, and the slab, its mesh or a sheet's cell can be too small. A search of twice the effort from another seed, on 25 random pairs whose surface mostly stays intact, ended over 0.1 eV lower for 8 of 129 structures and as much higher for 1 (by at most 1.2 eV, or 11% of that one's binding against free atoms). It found 6 forms that the first hadn't, and missed 3. With a denser mesh (and a metal one layer thicker) or a wider sheet, the binding per atom of 12 clusters of four against free atoms moved by at most 0.09 eV (2%). Heaped less flat moved by at most 0.11 eV (10% of its mean size), but for one case whose new search missed the lowest heap, by 2.0 eV."], "members": [{"member": "2 atoms", "note": "Its own record lists doubts.", "r²SCAN+rVV10": -0.27, "RPBE": -0.33, "PBEsol": -0.2}, {"member": "3 atoms", "note": "Its own record lists doubts.", "r²SCAN+rVV10": 0.12, "RPBE": 0.02, "PBEsol": 0.14}, {"member": "4 atoms", "note": "Its own record lists doubts.", "r²SCAN+rVV10": -0.8, "RPBE": -0.73, "PBEsol": -0.85}, {"member": "5 atoms", "note": "Its own record lists doubts.", "r²SCAN+rVV10": -0.32, "RPBE": -0.55, "PBEsol": -0.14}], "agreement": {"margin": 0.05, "all methods": {"on_each_member's_sign": {"agree": 3, "disagree": 0, "too_close_to_tell": 1}, "on_each_pair's_order": {"agree": 5, "disagree": 1}}, "RPBE against r²SCAN+rVV10": {"on_each_member's_sign": {"agree": 3, "disagree": 0, "too_close_to_tell": 1}, "on_each_pair's_order": {"agree": 5, "disagree": 0, "too_close_to_tell": 1}, "mean_difference": -0.08, "mean_absolute_difference_as_percent_of_the_mean_size": 30.5, "mean_absolute_difference_in_changes_between_members_as_percent_of_their_mean_size": 33.5}, "PBEsol against r²SCAN+rVV10": {"on_each_member's_sign": {"agree": 4, "disagree": 0}, "on_each_pair's_order": {"agree": 5, "disagree": 0, "too_close_to_tell": 1}, "mean_difference": 0.055, "mean_absolute_difference_as_percent_of_the_mean_size": 21.2, "mean_absolute_difference_in_changes_between_members_as_percent_of_their_mean_size": 26.3}}}]}